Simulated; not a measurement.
{"formula": "Sr4SnI4", "space_group": "C2/m", "property": "orbital make-up of the electronic states", "method": {"name": "r²SCAN+rVV10, with Löwdin's projections of the states", "program": "our DFT code", "known_error": "In our tests on 61 crystals, our DFT code and VASP agreed within 0.05 eV on a centre and 1 point on a share nine times in ten, but another choice of orbitals often changes a share by 10 to 60% of itself, and typically moves a centre by 0.1 eV, or by 0.3 for an early metal's d and 0.7 for a metal's p."}, "notes": ["Our DFT code projects the states on free atoms' orbitals, made orthogonal by Löwdin's method, and our own script averages over energy, so counts and shares are approximate.", "A shell's centre is the mean energy of the middle 80% of its filled states, over all its element's atoms, and its marks are the means around their 10% and 90% points. Its count includes its share of the bonds, so a formally empty shell has one too.", "Energies are from the valence-band top, and states are counted down to −17 eV. A shell may have gaps between its marks, so its centre is a mean and needn't be a level. Weight in a distant band can pull a mark far out, and the centre too.", "The shares of the highest filled and the lowest empty state are means over any states that are degenerate with them. Those within 0.3 eV can differ, since a flatter band nearby can outweigh that state.", "The rest of the states lies in shells that aren't named, such as most elements' outer s, or in no orbital, as between the atoms. Most metals' empty p shells aren't projected on, so their neighbours' counts and shares take in part of that weight.", "The empty d shell of Sr is projected on for the shares, and not for the counts.", "The d shell of Sr is wide enough to take in part of the neighbours' states, so its weight in the filled states can be too high.", "These states are calculated without spin–orbit coupling, which would split I 5p and Sn 5p."], "caution": "The crystal's structure or ground state is in some doubt; see the notes after the results.", "values": {"filled_shells": {"Sn 5s": {"electrons_per_atom": 1.7, "centre_eV": -6.47, "lower_mark_eV": -6.7, "upper_mark_eV": -5.5}, "Sn 5p": {"electrons_per_atom": 4.6, "centre_eV": -0.89, "lower_mark_eV": -1.3, "upper_mark_eV": -0.4}, "I 5p": {"electrons_per_atom": 5.7, "centre_eV": -4.73, "lower_mark_eV": -5.4, "upper_mark_eV": -4.2}}, "shares_within_0.3_eV_of_the_valence_band_top_percent": {"Sn 5p": 54, "Sr 4d": 41, "I 5p": 1, "the rest": 3}, "shares_within_0.3_eV_of_the_conduction_band_bottom_percent": {"Sr 4d": 90, "I 5p": 2, "Sn 5p": 1, "the rest": 7}, "shares_of_the_highest_filled_state_percent": {"Sn 5p": 56, "Sr 4d": 41, "I 5p": 2, "the rest": 1}, "shares_of_the_lowest_empty_state_percent": {"Sr 4d": 91, "I 5p": 1, "the rest": 8}}, "structure": {"cell": {"a": 15.753, "b": 4.816, "c": 11.434, "beta": 118.91}, "sites": [["Sr", "4i", 0.1854, 0, 0.285], ["Sr", "4i", 0.4128, 0, 0.0963], ["Sn", "2a", 0, 0, 0], ["I", "4i", 0.195, 0, 0.7931], ["I", "4i", 0.3905, 0, 0.5817]], "relaxed_in": "r²SCAN+rVV10", "starting_structure": "a guess, made by putting other elements into another crystal's structure, and relaxing or resizing it with learned potentials"}, "ground_state": {"method": "r²SCAN+rVV10", "program": "our DFT code", "energy_above_hull_meV_per_atom": 0, "magnetic_order": "none"}, "notes_on_the_results": {"notes": ["The remaining notes are on the crystal's structure and ground state.", "In r²SCAN+rVV10, a gap as narrow as this crystal's is often half the real one, or less."]}, "run_times": {"this_property": ["Our DFT code, r²SCAN+rVV10 single point with density of states, 2 runs (9 atoms, 7×7×7 k-mesh, 13×13×13 k-mesh for the density of states): 63 s to 3.0 min each on 16 vCPUs.", "Of these, the runs added for the analysis of the shells (methods run: r²SCAN+rVV10) used 17 vCPU-minutes.", "Of these, the runs added for the analysis of the band edges (methods run: r²SCAN+rVV10) used 48 vCPU-minutes.", "A calculation may also rest on runs that weren't added for it."]}}